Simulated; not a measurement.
{"formula": "Sr6ZnTc2O12", "space_group": "C2/m", "property": "Bader charges", "method": {"name": "r²SCAN, with Bader's analysis of the density", "program": "our DFT code", "known_error": "In our tests on over 100 crystals, our DFT code's and VASP's mean charges of an element differed by 0.01 e in the median, and by about 0.3 e at most, in perchlorates, where our DFT code's match a calculation with all the electrons."}, "notes": ["Sites are numbered by element in the order of the structure's list, and are given only where an element's atoms differ by 0.05 e or more.", "A range is over the atoms of one site, which the magnetic order or its distortion makes unlike.", "A Bader charge is not an oxidation state: in a salt it's usually smaller, and in an alloy it also counts how the atoms share the space.", "Our own script averages the atoms' charges, and gives any maximum of the density on a bond between two like atoms of a non-metal or metalloid to those atoms.", "The remaining notes are on the crystal's structure and ground state.", "r²SCAN can choose the wrong magnetic order, or give one to a crystal that really has none."], "caution": "The crystal's structure or ground state is in some doubt; see the notes after the results.", "values": {"mean_charges_e": {"Sr": 1.6, "Zn": 1.37, "Tc": 2.29, "O": -1.3}, "charges_of_unlike_sites_e": {"O1": {"from": -1.23, "to": -1.16}, "O2": -1.46, "O3": -1.34, "O4": -1.33, "O5": -1.22}, "mean_basin_volumes_Å3": {"Sr": 16.5, "Zn": 8.1, "Tc": 9.3, "O": 13.8}}, "structure": {"cell": {"a": 16.614, "b": 5.532, "c": 6.925, "beta": 113.55}, "sites": [["Sr", "4i", 0.1109, 0, 0.7069], ["Sr", "4i", 0.2071, 0, 0.2951], ["Sr", "4i", 0.4514, 0, 0.7116], ["Zn", "2a", 0, 0, 0], ["Tc", "4i", 0.3325, 0, 0.0013], ["O", "4e", 0.25, 0.25, 0], ["O", "4i", 0.0561, 0, 0.3322], ["O", "4i", 0.2798, 0, 0.6822], ["O", "4i", 0.3855, 0, 0.3175], ["O", "8j", 0.0877, 0.2596, 0.0007]], "relaxed_in": "r²SCAN", "starting_structure": "a guess, made by putting other elements into another crystal's structure, and relaxing or resizing it with learned potentials"}, "ground_state": {"method": "r²SCAN", "program": "our DFT code", "energy_above_hull_meV_per_atom": 0, "magnetic_order": "antiferromagnetic"}, "notes_on_the_results": {"notes": ["The remaining notes are on the crystal's structure and ground state.", "In its magnetic order, a distortion strains the crystal by up to 1.0% and shifts atoms by up to 0.02 Å, which is averaged out in the structure that is given.", "Without a U, the gap in r²SCAN of a compound with moments on an open d shell can be several times too narrow."]}, "run_times": {"this_property": ["Our DFT code, r²SCAN single point with Bader charges (42 atoms, 100 k-points, spin-polarised): 62 s on 16 vCPUs (AMD EPYC)."]}}